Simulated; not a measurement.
{"formula": "EuNiAl9", "space_group": "P6_3/mmc", "property": "orbital make-up of the electronic states", "method": {"name": "r²SCAN, with Löwdin's projections of the states", "program": "our DFT code", "known_error": "In our tests on 61 crystals, our DFT code and VASP agreed within 0.05 eV on a centre and 1 point on a share nine times in ten, but another choice of orbitals often changes a share by 10 to 60% of itself, and typically moves a centre by 0.1 eV, or by 0.3 for an early metal's d and 0.7 for a metal's p."}, "notes": ["Our DFT code projects the states on free atoms' orbitals, made orthogonal by Löwdin's method, and our own script averages over energy, so counts and shares are approximate.", "A shell's centre is the mean energy of the middle 80% of its filled states, over all its element's atoms, and its marks are the means around their 10% and 90% points. Its count includes its share of the bonds, so a formally empty shell has one too.", "Energies are from the Fermi level, and states are counted down to −12 eV, or −17 for Eu 5d and Al 3p. A shell may have gaps between its marks, so its centre is a mean and needn't be a level. Weight in a distant band can pull a mark far out, and the centre too.", "Densities of states are of both spins, and are converged to about 5%, except beside narrow peaks and in dips. Those at the Fermi level are averaged over about 0.1 eV, so beside a steep edge they take in its tail.", "The rest of the states lies in shells that aren't named, such as most elements' outer s, or in no orbital, as between the atoms. Most metals' empty p shells aren't projected on, so their neighbours' counts and shares take in part of that weight.", "The d shell of Eu is wide enough to take in part of the neighbours' states, so its weight in the filled states and at the Fermi level can be too high.", "These states are calculated without spin–orbit coupling, which would split Eu 4f.", "The remaining notes are on the crystal's structure and ground state.", "r²SCAN puts Eu's filled 4f levels too high, which narrows the gap of a compound of divalent Eu or closes it, and its volume can be 5% too small.", "r²SCAN can choose the wrong magnetic order in a metal."], "caution": "The crystal's structure or ground state is in some doubt; see the notes after the results.", "values": {"filled_shells": {"Eu 5d": {"electrons_per_atom": 1.7, "centre_eV": -3.05, "lower_mark_eV": -7.1, "upper_mark_eV": -0.5}, "Eu 4f": {"electrons_per_atom": 6.9, "centre_eV": -0.56, "lower_mark_eV": -0.8, "upper_mark_eV": -0.4}, "Ni 3d": {"electrons_per_atom": 8.9, "centre_eV": -3.07, "lower_mark_eV": -4.3, "upper_mark_eV": -1.9}, "Al 3p": {"electrons_per_atom": 2.1, "centre_eV": -3.95, "lower_mark_eV": -8.3, "upper_mark_eV": -0.9}}, "states_at_the_fermi_level_per_eV_per_atom": 0.33, "mean_states_per_eV_per_atom_in_ranges_from_the_fermi_level": {"−1.5 to 0 eV": 0.73, "−0.3 to 0 eV": 0.39, "0 to 0.3 eV": 0.34, "0 to 1.5 eV": 0.4}, "shares_at_the_fermi_level_percent": {"Al 3p": 48, "Eu 5d": 11, "Eu 4f": 8, "Ni 3d": 7, "the rest": 25}, "states_at_the_fermi_level_per_eV_per_atom_of_its_element": {"Eu 5d": 0.4, "Eu 4f": 0.3, "Ni 3d": 0.24, "Al 3p": 0.19}}, "structure": {"cell": {"a": 7.492, "c": 7.975}, "sites": [["Eu", "2b", 0, 0, 0.25], ["Ni", "2c", "1/3", "2/3", 0.25], ["Al", "6h", 0.5234, 0.0468, 0.25], ["Al", "12k", 0.2091, 0.4182, 0.0158]], "relaxed_in": "r²SCAN", "starting_structure": "a guess, made by putting other elements into another crystal's structure, and relaxing or resizing it with learned potentials"}, "ground_state": {"method": "r²SCAN", "program": "our DFT code", "energy_above_hull_meV_per_atom": 6, "magnetic_order": "antiferromagnetic", "kind_of_order_is_decided_in_this_method": false}, "notes_on_the_results": {"notes": ["Within 1.5 eV of the Fermi level the density of states, per eV and atom and averaged over about 0.1 eV, is highest (2.62) at −0.55 eV. It stays above half of that from −0.68 to −0.43 eV. Within 1.5 eV of the Fermi level it is lowest (0.29) at +1.10 eV.", "The remaining notes are on the crystal's structure and ground state.", "The magnetic order is undecided, since the lowest states are too close to rank with confidence."]}, "run_times": {"this_property": ["Our DFT code, r²SCAN single point with density of states (44 atoms, 75 k-points, 405-point k-mesh for the density of states, spin-polarised): 2.6 min on 16 vCPUs (Intel Xeon)."]}}